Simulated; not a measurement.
{"formula": "Ra2AgIO6", "space_group": "Fm-3m", "property": "orbital make-up of the electronic states", "method": {"name": "r²SCAN, with Löwdin's projections of the states", "program": "our DFT code", "known_error": "In our tests on 61 crystals, our DFT code and VASP agreed within 0.05 eV on a centre and 1 point on a share nine times in ten, but another choice of orbitals often changes a share by 10 to 60% of itself, and typically moves a centre by 0.1 eV, or by 0.3 for an early metal's d and 0.7 for a metal's p."}, "notes": ["Our DFT code projects the states on free atoms' orbitals, made orthogonal by Löwdin's method, and our own script averages over energy, so counts and shares are approximate.", "A shell's centre is the mean energy of the middle 80% of its filled states, over all its element's atoms, and its marks are the means around their 10% and 90% points. Its count includes its share of the bonds, so a formally empty shell has one too.", "What a shell has below the lowest energy that is counted, as in the 2s bands of N, O and F, is left out, so its count can be short.", "Energies are from the valence-band top, and states are counted down to −12 eV. A shell may have gaps between its marks, so its centre is a mean and needn't be a level. Weight in a distant band can pull a mark far out, and the centre too.", "The shares of the highest filled and the lowest empty state are means over any states that are degenerate with them. Those within 0.3 eV can differ, since a flatter band nearby can outweigh that state.", "The empty d shell of Ra is projected on for the shares, and not for the counts.", "The d shell of Ra is wide enough to take in part of the neighbours' states, so its weight in the filled states can be too high.", "These states are calculated without spin–orbit coupling, which would split I 5p.", "The remaining notes are on the crystal's structure and ground state.", "Nearly all the compounds of Ra from which the hull is built are copies of like elements' compounds, so a missing competing phase is likelier than usual.", "r²SCAN puts Cu's and Ag's filled d levels too high, so such a compound's gap is typically 0.8 to 1.5 eV too narrow, and can close."], "caution": "Some of these results are doubtful; see the notes after them.", "structure": {"cell": {"a": 8.581}, "sites": [["Ag", "4a", 0, 0, 0], ["Ra", "8c", 0.25, 0.25, 0.25], ["I", "4b", 0.5, 0.5, 0.5], ["O", "24e", 0.2786, 0, 0]], "relaxed_in": "r²SCAN", "starting_structure": "a guess, made by putting other elements into another crystal's structure, with its cell estimated from like compounds, by learned potentials and a fit to DFT's volumes"}, "values": {"filled_shells": {"Ag 4d": {"electrons_per_atom": 9.9, "centre_eV": -1.81, "lower_mark_eV": -3.5, "upper_mark_eV": -0.5}, "I 5p": {"electrons_per_atom": 1.4, "centre_eV": -6.53, "lower_mark_eV": -6.8, "upper_mark_eV": -4.7}, "O 2p": {"electrons_per_atom": 5.1, "centre_eV": -2.65, "lower_mark_eV": -6.4, "upper_mark_eV": -0.8}}, "shares_within_0.3_eV_of_the_valence_band_top_percent": {"Ag 4d": 58, "O 2p": 37, "I 5p": 1, "the rest": 3}, "shares_within_0.3_eV_of_the_conduction_band_bottom_percent": {"O 2p": 30, "the rest": 70}, "shares_of_the_highest_filled_state_percent": {"Ag 4d": 57, "O 2p": 40, "the rest": 3}, "shares_of_the_lowest_empty_state_percent": {"O 2p": 26, "the rest": 74}}, "ground_state": {"method": "r²SCAN", "program": "our DFT code", "energy_above_hull_meV_per_atom": 0, "magnetic_order": "none"}, "notes_on_the_results": {"notes": ["The rest of the states lies in shells that aren't named, such as most elements' outer s, or in no orbital, as between the atoms. At the conduction-band bottom it is so large that the named shells are a poor description. Most metals' empty p shells aren't projected on, so their neighbours' counts and shares take in part of that weight.", "The remaining notes are on the crystal's structure and ground state.", "The crystal's relaxation began in space group R-3 with 10 atoms in the primitive cell, and ended within 0.03 Å of the higher symmetry of space group Fm-3m."]}, "run_times": {"this_property": ["Our DFT code, r²SCAN single point with density of states, 2 runs (10 atoms, 6×6×6 k-mesh, 11×11×11 k-mesh for the density of states): 17 to 27 s each on 16 vCPUs (Intel Xeon).", "Of these, the runs added for the analysis of the shells (methods run: r²SCAN) used 7.2 vCPU-minutes.", "Of these, the runs added for the analysis of the band edges (methods run: r²SCAN) used 4.5 vCPU-minutes.", "A calculation may also rest on runs that weren't added for it."]}}